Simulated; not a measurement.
{"series": "Local modes of H_i in bulk 2H-MoS₂, by charge", "what_changes": "the charge", "about": "These values are gathered from the members' own records, and the series may have further members that aren't given here. A pair of members is compared in the methods that have both. The methods disagree on it if two put it in opposite orders, each by more than any stated margin, and it's otherwise too close to tell if one is within that margin. Signs are counted likewise. A percentage is null where the mean size is within the margin. Agreement between methods doesn't show that they're right.", "quantities": [{"quantity": "the harmonic wavenumber of the highest local vibrational mode of the defect's light atoms and their neighbours, in cm⁻¹", "methods_and_checks": ["Plane-wave PAW DFT in VASP, by finite displacements, in cells of 64 to 224 sites. Each method relaxes the defect itself, on one fixed lattice. A mode counts as local only outside the host's phonon bands, so a defect with none may still vibrate faster than one whose mode lies in a gap between them. Another method's value is for the mode that is highest in r²SCAN, though it may not be that method's own highest. It's r²SCAN's value times their ratio, which may be from a smaller cell or fewer k-points. A small v is a vacancy. For modes of H, r²SCAN passed a check against 43 measured lines, mostly stretches, in Si, Ge, III–V and II–VI compounds and oxides. Taking the anharmonic fundamental where one is given, it was 3.3% off on average and 12% at worst, and its changes between defects in one host were 15% off, with the right sign in all 61 that were over 3%. Ten of those stretches have only a harmonic value, which was 5% too high on average. With the same anharmonic shifts, HSE06 was about 4% off (mostly too high), PBEsol 6% (mostly too low) and RPBE 3%."], "members": [{"member": "-1", "note": "In r²SCAN it lies 280% above the host's phonon bands. The light atom with the largest share is H (98%), which is nearest to S at 1.43 Å.", "r²SCAN": 1809.0, "HSE06": 1987.0, "PBEsol": 1468.0, "RPBE": 1645.0}, {"member": "0", "note": "In r²SCAN it lies 339% above the host's phonon bands. The light atom with the largest share is H (98%), which is nearest to S at 1.40 Å.", "r²SCAN": 2088.0, "HSE06": 2246.0, "PBEsol": 1764.0, "RPBE": 1944.0}, {"member": "+1", "note": "In r²SCAN it lies 416% above the host's phonon bands. The light atom with the largest share is H (97%), which is nearest to S at 1.36 Å.", "r²SCAN": 2457.0, "HSE06": 2495.0, "PBEsol": 2259.0, "RPBE": 2377.0}], "agreement": {"margin": 10.0, "all methods": {"on_each_member's_sign": {"agree": 3, "disagree": 0}, "on_each_pair's_order": {"agree": 3, "disagree": 0}}, "HSE06 against r²SCAN": {"on_each_member's_sign": {"agree": 3, "disagree": 0}, "on_each_pair's_order": {"agree": 3, "disagree": 0}, "mean_difference": 125.0, "mean_absolute_difference_as_percent_of_the_mean_size": 5.9, "mean_absolute_difference_in_changes_between_members_as_percent_of_their_mean_size": 21.6}, "PBEsol against r²SCAN": {"on_each_member's_sign": {"agree": 3, "disagree": 0}, "on_each_pair's_order": {"agree": 3, "disagree": 0}, "mean_difference": -288.0, "mean_absolute_difference_as_percent_of_the_mean_size": 13.6, "mean_absolute_difference_in_changes_between_members_as_percent_of_their_mean_size": 22.1}, "RPBE against r²SCAN": {"on_each_member's_sign": {"agree": 3, "disagree": 0}, "on_each_pair's_order": {"agree": 3, "disagree": 0}, "mean_difference": -129.0, "mean_absolute_difference_as_percent_of_the_mean_size": 6.1, "mean_absolute_difference_in_changes_between_members_as_percent_of_their_mean_size": 13.0}}}]}